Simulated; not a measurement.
{"formula": "Ge2SiS4", "space_group": "P2_1/c", "property": "dielectric response", "method": {"name": "r²SCAN perturbation theory for the field, and r²SCAN+rVV10 finite displacements for the vibrations, at 0 K", "program": "dft", "known_error": "In our tests against measurements, in r²SCAN, electronic permittivities of main-group and closed-shell compounds were typically 4% too high (65 crystals), and static ones under 20 were 4% off (85, mostly measured at room temperature)."}, "notes": ["The indices and the reflectance, at normal incidence, hold well below the gap and above the vibrations, and the polarisability is by Clausius and Mossotti's relation. A single permittivity is a mean over directions, and the single index and the reflectance follow from the mean electronic permittivity. The principal indices are listed lowest first, and the birefringence is their spread.", "Tensors have x along a and y in the plane of a and b, and a Born tensor is that of the atom at its site's listed position, with a row for each direction of the field. An element's sites are numbered in the structure's order.", "The listed frequencies are harmonic, at Γ and transverse, with each degenerate set given once. Stability away from Γ wasn't calculated.", "The remaining notes are on the crystal's structure and ground state.", "The gap in r²SCAN+rVV10 is typically 20 to 30% too narrow, by our tests."], "values": {"static_permittivity": 11.7, "electronic_permittivity": 6.22, "ionic_permittivity": 5.44, "refractive_index": 2.49, "principal_refractive_indices": [2.433, 2.46, 2.587], "birefringence": 0.154, "reflectance_below_the_gap": 0.183, "electronic_polarisability_Å3_per_formula_unit": 24.7, "static_permittivity_tensor": [[12.2, 0, -0.5], [0, 11.4, 0], [-0.5, 0, 11.4]], "electronic_permittivity_tensor": [[6.14, 0, -0.23], [0, 5.92, 0], [-0.23, 0, 6.6]], "born_charges_e": [{"site": "Ge1", "mean": 2.45, "tensor": [[2.31, -0.56, -0.08], [-0.47, 2.66, -0.05], [-0.33, -0.17, 2.38]]}, {"site": "Ge2", "mean": 2.44, "tensor": [[2.47, -0.24, 0.14], [-0.07, 2.12, 0.1], [0.2, -0.1, 2.72]]}, {"site": "Si", "mean": 2.51, "tensor": [[2.88, 0.62, -0.88], [0.35, 1.0, 0.03], [-0.77, -0.85, 3.66]]}, {"site": "S1", "mean": -1.68, "tensor": [[-1.37, 0.45, 0.29], [0.38, -1.17, -0.35], [0.07, -0.01, -2.5]]}, {"site": "S2", "mean": -2.15, "tensor": [[-2.25, -0.17, 0.41], [0.03, -1.52, 0.01], [0.32, -0.12, -2.69]]}, {"site": "S3", "mean": -1.75, "tensor": [[-1.86, -0.17, -0.37], [-0.13, -1.67, 0.15], [-0.29, -0.04, -1.73]]}, {"site": "S4", "mean": -1.81, "tensor": [[-2.16, 0.72, 0.5], [0.44, -1.43, 0.47], [0.81, 0.52, -1.85]]}], "infrared_active_frequencies_cm-1": [37, 41, 64, 69, 71, 86, 93, 94, 98, 122, 123, 135, 142, 169, 174, 175, 181, 203, 215, 227, 228, 239, 241, 247, 263, 265, 271, 287, 304, 312, 319, 390, 401, 499, 499, 511, 526, 560, 566], "permittivity_that_each_adds": [0.01, 0.46, 0.09, 0.08, 0.02, 0.42, 0.04, 0.03, 1.13, 0.0, 0.14, 0.0, 0.05, 0.06, 0.46, 0.0, 0.39, 0.37, 0.0, 0.0, 0.0, 0.07, 0.07, 0.14, 0.1, 0.0, 0.21, 0.24, 0.31, 0.0, 0.03, 0.01, 0.0, 0.09, 0.05, 0.21, 0.02, 0.12, 0.0], "other_optical_frequencies_cm-1": [46, 52, 53, 54, 61, 66, 69, 80, 85, 99, 112, 114, 120, 127, 132, 136, 167, 170, 176, 192, 200, 214, 215, 231, 234, 234, 264, 266, 277, 279, 297, 300, 312, 328, 396, 399, 499, 502, 513, 525, 569, 570], "highest_polar_longitudinal_frequency_cm-1": 578}, "structure": {"cell": {"a": 8.015, "b": 8.38, "c": 10.923, "beta": 117.37}, "sites": [["Ge", "4e", 0.0347, 0.1679, 0.2803], ["Ge", "4e", 0.4754, 0.747, 0.9026], ["Si", "4e", 0.1997, 0.7179, 0.5298], ["S", "4e", 0.0659, 0.1902, 0.6043], ["S", "4e", 0.1939, 0.6237, 0.7101], ["S", "4e", 0.2487, 0.5411, 0.4064], ["S", "4e", 0.4319, 0.6296, 0.0857]], "relaxed_in": "r²SCAN+rVV10", "starting_structure": "a guess, made by putting other elements into another crystal's structure, and relaxing or resizing it with learned potentials"}, "ground_state": {"method": "r²SCAN+rVV10", "program": "dft", "energy_above_hull_meV_per_atom": 56, "magnetic_order": "none"}, "notes_on_the_results": {"notes": ["Of the 5.44 that the ions add to the mean permittivity, 1.13 comes from the vibration at 98 cm⁻¹ (kinetic energy 43% Ge, 40% S and 17% Si), 0.46 from that at 174 cm⁻¹ (54% S, 32% Ge and 13% Si) and 0.46 from that at 41 cm⁻¹ (72% Ge and 28% S). The polar vibrations' mean frequency, weighted by what each adds and taken over inverse squares, is 98 cm⁻¹.", "The lowest optical vibration's kinetic energy is 65% Ge and 34% S, and the highest one's 62% Si and 37% S.", "The structure's symmetry forbids piezoelectricity."]}, "run_times": {"this_property": ["r²SCAN+rVV10 finite-difference Γ-point phonons with their ground state (28 atoms, 24 k-points): 5.5 min on 16 vCPUs (AMD EPYC).", "r²SCAN DFPT permittivity and Born charges with their ground state (28 atoms, 24 k-points, further k-points of its own for the field's response): 54 s on 16 vCPUs (AMD EPYC).", "Together these used 1.7 vCPU-hours."]}}